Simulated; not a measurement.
{"property": "migration barrier, by several methods", "host": "Ge", "host_structure": "diamond-cubic", "defect": "interstitial Cr", "charge": 1, "unpaired_electrons": 5, "definition": "The highest point of the lowest path that was found on which the guest can travel without end in at least one direction, counted from the defect's lowest form (a form is a relaxed local minimum), at a fixed charge and spin. As for diffusion in equilibrium, the path needn't pass through that form, though a guest that starts there has to get out of it first. The guest may take a host atom's site while that atom stays beside it (within 3.3 Å for the lowest form, unless the path has a lower one, and about 4.7 Å on the way, or 0.3 Å more in the larger cell). It leaves out the energy to form the defect, and any trapping at others. That path is r²SCAN's, for travel in all three dimensions. A rough first look in r²SCAN tried the charges +2, +1 and 0, and set aside +2 and 0, for which it had no lowest form that held its carriers. This one was taken as the only one left. It needn't be the stable one at a given Fermi level.", "in_every_method": "The structures are r²SCAN's, in fixed supercells on the host's r²SCAN lattice, and the other methods' values are at those. A method shares the doubts of those that it builds on. There is no zero-point, thermal or spin–orbit term, and the two functionals have no added dispersion term. The number of unpaired electrons is held. A charged cell has a uniform background, and no correction, which would nearly cancel in a barrier.", "check_against_measurements": "The measured barriers were of guests and vacancies, mostly in silicon, all under 2.1 eV, and none of a halogen. RPA+ and CCSD(T) came no nearer than r²SCAN. The search can miss a lower form or path, which no later method would mend, and a measured barrier can include trapping or be along a harder direction.", "methods": [{"method": "r²SCAN", "program": "dft", "how": "Plane-wave PAW DFT, on the host's r²SCAN lattice, with the supercell fixed and all atoms free. Forms were relaxed from many starts and joined by climbing-image elastic bands, in r²SCAN at 420 eV, in 64 sites with 2×2×2 k-points. The search then went on from its low forms and hops in 216 sites with one mean-value k-point. In all it took 32 relaxations and 9 bands in r²SCAN. r²SCAN's barrier is from single points on the deciding structures, at 520 eV with 2×2×2 k-points. Those runs were made earlier, and aren't among the times below.", "known_error": "It missed 20 measured barriers in covalent semiconductors by 0.11 eV on average (at worst 0.75 too low).", "barrier_eV": 0.41}, {"method": "HSE06", "program": "dft", "how": "r²SCAN's value, plus the change from r²SCAN to HSE06 in self-consistent single points, in 64 sites at 520 eV with 2×2×2 k-points.", "known_error": "It missed 20 measured barriers in covalent semiconductors by 0.14 eV on average (at worst 0.76 too low).", "barrier_eV": 0.46}, {"method": "RPA+ on r²SCAN's orbitals", "program": "dft", "how": "r²SCAN's value, plus the change from r²SCAN to exact exchange with random-phase correlation and a local short-range correction, evaluated once on r²SCAN's orbitals. That is for the whole cell of 64 sites at 500 eV, without the cores' correlation, at the one k-point (½, ½, 0).", "known_error": "It missed 19 measured barriers in covalent semiconductors by 0.11 eV on average (at worst 0.78 too low). Another k-point moved its change by up to 0.24 eV in a test with a small gap, and by 0.03 or less in four others.", "barrier_eV": 0.4, "each_run_with_its_scf": ["25.1 minutes on 60 vCPUs, with 34 GiB", "62.0 minutes on 60 vCPUs, with 34 GiB"]}, {"method": "RPA+ on HSE06's orbitals", "program": "dft", "how": "HSE06's value, plus the change from HSE06 to exact exchange with random-phase correlation and a local short-range correction, evaluated once on HSE06's orbitals. That is for the whole cell of 64 sites at 500 eV, without the cores' correlation, at the one k-point (½, ½, 0).", "known_error": "It missed 20 measured barriers in covalent semiconductors by 0.11 eV on average (at worst 0.77 too low). Other k-points moved its change by up to 0.05 eV in five hops in Si and Ge.", "doubts": ["Some of these results are doubtful; see the notes after them."], "barrier_eV": 0.42, "each_run_with_its_scf": ["64.8 minutes on 60 vCPUs, with 49 GiB", "32.2 minutes on 60 vCPUs, with 49 GiB"], "notes_on_the_results": {"doubts": ["The program warned of gap_may_close, as given below."]}}, {"method": "CCSD(T) embedded in RPA+", "program": "dft", "how": "The value in RPA+ on HSE06's orbitals, plus the change when coupled cluster with singles, doubles and perturbative triples replaces it for a region around the defect, in the same cell and at the same k-point. It keeps about 8 to 11 virtual natural orbitals for each occupied one, with an MP2 correction for more. The rest of the crystal stays in RPA+.", "known_error": "It missed 20 measured barriers in covalent semiconductors by 0.11 eV on average (at worst 0.73 too low). A larger region or more virtual orbitals moved it by up to 0.03 eV in five simple closed-shell hops.", "why_null": "It wasn't run, since a region of whole shells, with all the nearest neighbours of the atoms that change, would have over about 33 occupied orbitals, the limit that was set for these machines' memory.", "barrier_eV": null}], "warnings_in_those_runs": {"gap_may_close": "In an SCF for embedding: The band gap may be spurious or overestimated because this calculation uses exact exchange with too few k-points."}, "structures": {"about": "r²SCAN's places in the smaller cell, in Å, of the atoms near the change, at the minimum and then at the saddle, where like atoms are paired by nearness. The saddle needn't lie beside the minimum, so the arrows needn't show a single hop, and an atom's periodic image may be nearer to the guest than the place that is shown.", "unit_cell_ang": [[5.675, 0.0, 0.0], [0.0, 5.675, 0.0], [0.0, 0.0, 5.675]], "supercell_ang": [[0.0, -11.35, 0.0], [-11.35, 0.0, 0.0], [0.0, 0.0, -11.35]], "atoms": ["Cr 0.00 0.00 0.00 → -0.71 -0.70 0.69", "Ge -1.49 1.49 1.47 → -1.47 1.56 1.46", "Ge -1.48 -1.48 -1.50 → -1.47 -1.47 -1.57", "Ge 0.00 0.01 2.85 → 0.06 0.06 2.96", "Ge 1.49 -1.48 1.47 → 1.56 -1.47 1.46", "Ge 0.00 -2.86 -0.02 → 0.06 -2.97 -0.07", "Ge -2.87 0.01 -0.02 → -2.97 0.06 -0.07", "Ge 1.48 1.49 -1.50 → 1.39 1.39 -1.40", "Ge 2.87 0.00 -0.01 → 2.87 0.00 -0.01", "Ge 0.00 2.88 -0.01 → 0.00 2.87 -0.01", "Ge 0.00 0.00 -2.88 → 0.00 0.00 -2.88"]}, "run_times": ["r²SCAN single point, in the DFT code, 2 runs (65 atoms): 59 to 70 s each on 16 vCPUs (AMD EPYC).", "HSE06 single point, in the DFT code, 2 runs (65 atoms): 483 to 598 s each on 16 vCPUs (AMD EPYC).", "RPA+ single point on r²SCAN's orbitals, in the DFT code, 2 runs (65 atoms): 1,504 to 3,719 s each on 60 vCPUs (AMD EPYC, Intel Xeon).", "RPA+ single point on HSE06's orbitals, in the DFT code, 2 runs (65 atoms): 1,935 to 3,891 s each on 60 vCPUs (AMD EPYC, Intel Xeon)."]}